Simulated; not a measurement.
{"series": "Adsorption of the compounds MCl5 on a free monolayer of MoS₂, with one top S in 16 missing", "what_changes": "the central atom M", "about": "These values are gathered from the members' own records, and the series may have further members that aren't given here. A pair of members is compared in the methods that have both. The methods disagree on it if two put it in opposite orders, each by more than any stated margin, and it's otherwise too close to tell if one is within that margin. Signs are counted likewise. A percentage is null where the mean size is within the margin. Agreement between methods doesn't show that they're right.", "quantities": [{"quantity": "adsorption energy, in eV", "methods_and_checks": ["Plane-wave PAW DFT, with one adsorbate in a periodic slab's cell. A learned potential proposed the poses, r²SCAN+rVV10 relaxed the best, and the other functionals took its lowest structure, which they relaxed again on metals and left as it was elsewhere, so another form may be lower in them. Each value is for the lowest structure found in which the adsorbate stays whole, counted from the clean slab and the free adsorbate, and is negative for binding. A member that reacted in every start, or in effect in its lowest structure, is missing. Reactions weren't searched for and no barrier was calculated, so a member with no remark on a lower product may be only metastable too. Members can also differ in their cell, as each one's coverage shows, and unlike surfaces in their slab's thickness and in how fully they're ended."], "members": [{"member": "MoCl5", "note": "0.7 per nm²; no bond to the surface; the search also met a lower product of a reaction, at -1.51 eV in r²SCAN+rVV10; its class is unchecked against measurements; its own record has a doubt", "r²SCAN+rVV10": -0.59, "rev-vdW-DF2": -0.55, "RPBE-D3": -0.72, "HSE06-D3": -0.96}, {"member": "TaCl5", "note": "0.7 per nm²; Ta partly bonded to the surface's S at 3.38 Å; its class is unchecked against measurements", "r²SCAN+rVV10": -0.57, "rev-vdW-DF2": -0.54, "RPBE-D3": -0.62, "HSE06-D3": -0.99, "ωB97M-V": -0.72}, {"member": "WCl5", "note": "0.7 per nm²; W partly bonded to the surface's S at 3.14 Å; the search also met a lower product of a reaction, at -0.78 eV in r²SCAN+rVV10; its class is unchecked against measurements", "r²SCAN+rVV10": -0.58, "rev-vdW-DF2": -0.55, "RPBE-D3": -0.67, "HSE06-D3": -1.05, "ωB97M-V": -0.69}], "agreement": {"margin": 0.05, "all methods": {"on_each_member's_sign": {"agree": 3, "disagree": 0}, "on_each_pair's_order": {"agree": 0, "disagree": 0, "too_close_to_tell": 3}}, "rev-vdW-DF2 against r²SCAN+rVV10": {"on_each_member's_sign": {"agree": 3, "disagree": 0}, "on_each_pair's_order": {"agree": 0, "disagree": 0, "too_close_to_tell": 3}, "mean_difference": 0.0333, "mean_absolute_difference_as_percent_of_the_mean_size": 5.7, "mean_absolute_difference_in_changes_between_members_as_percent_of_their_mean_size": null}, "RPBE-D3 against r²SCAN+rVV10": {"on_each_member's_sign": {"agree": 3, "disagree": 0}, "on_each_pair's_order": {"agree": 0, "disagree": 0, "too_close_to_tell": 3}, "mean_difference": -0.09, "mean_absolute_difference_as_percent_of_the_mean_size": 15.5, "mean_absolute_difference_in_changes_between_members_as_percent_of_their_mean_size": null}, "HSE06-D3 against r²SCAN+rVV10": {"on_each_member's_sign": {"agree": 3, "disagree": 0}, "on_each_pair's_order": {"agree": 0, "disagree": 0, "too_close_to_tell": 3}, "mean_difference": -0.42, "mean_absolute_difference_as_percent_of_the_mean_size": 72.4, "mean_absolute_difference_in_changes_between_members_as_percent_of_their_mean_size": null}, "ωB97M-V against r²SCAN+rVV10": {"on_each_member's_sign": {"agree": 2, "disagree": 0}, "on_each_pair's_order": {"agree": 0, "disagree": 0, "too_close_to_tell": 1}, "mean_difference": -0.13, "mean_absolute_difference_as_percent_of_the_mean_size": 22.6, "mean_absolute_difference_in_changes_between_members_as_percent_of_their_mean_size": null}}}]}